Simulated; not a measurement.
{"material": "Fm-3m SrO(100) on P4mm BaTiO₃(100)", "family": "junctions of semiconductors and insulators", "design": {"substrate": "BaTiO3", "film": "SrO", "fit": 1}, "method": "One abrupt interface between two stoichiometric slabs in vacuum, at 0 K, with the film strained to the substrate. Indices are on the axes of each space group's standard setting. Each crystal was relaxed beforehand in r²SCAN+rVV10 in VASP. The learned potential PET-MAD ranked its faces and endings, and with D3 chose the arrangement, and but for magnetic metals and some other magnets set the film's thinning and inner displacements and each slab's far face, which DFT holds as they are. r²SCAN+rVV10 in our DFT code (PAW, 480 eV, dipole correction) relaxed up to 6 Å on each side of the interface, and the same atoms of each slab alone, for up to three pairs of endings. The values are those of the pair with the highest work of separation less the cost of its two cuts, which is the potential's less what the bare slabs gain in DFT. Band edges are those of the unstrained bulk crystals in HSE06, plus any spin–orbit shift from r²SCAN in VASP, lined up by the atoms' potentials in each slab's middle, and followed to the interface along any field there.", "check_against_measurements": {"summary": "The valence offsets were compared with published measurements on 103 pairs, whatever face was measured, and the conduction offsets on 40, many of them derived from measured gaps. They were 0.91 and 0.93 eV off (root mean square). Half of the valence offsets were within 0.38 eV, but 19 missed by over 1 eV, and the worst by 3.9 eV. Sorted afterwards, those with a face that is said to be made neutral by a partly filled plane, or with a warning of a field, did no better than predicting no change, and those with a gap of over 6 eV were about 1.2 eV off. The work and the dipole are unchecked. About a fifth of the library was added after this comparison: most of its magnets, ordered alloys and semimetals, every crystal of over 24 atoms, and those with Pr, Nd or a noble gas.", "properties": {"valence offset": {"bar": "missed, with a mean error in a change of 0.92 eV, against a bar of 0.35 and 1.76 for predicting no change", "least_change_taken_as_resolved": "0.95 eV"}, "conduction offset": {"bar": "missed, with a mean error in a change of 0.70 eV, against a bar of 0.35 and 1.42 for predicting no change", "least_change_taken_as_resolved": "0.95 eV"}}}, "known_limit": "Our DFT code often warns that a k-mesh, which is shifted off Γ, lacks the crystal's symmetry. For 107 bulk crystals with that warning, the HSE06 gaps were within 0.1 eV of VASP's. Its effect on the slabs is untested.", "warnings": ["Nothing tests how far the two crystals would react in time, or whether this interface could be grown. Other faces, endings or oxygen contents can give very different values."], "substrate": {"formula": "BaTiO3", "space_group": "P4mm", "lattice_lengths_A": [3.976, 3.976, 4.038], "face": "(100)", "cells_in_the_ending": 1, "outer_planes_before_relaxing": "TiO₂, BaO at 2.0 Å", "on_the_relaxed_bare_face": "each element's outermost atom lies at a depth of 0.0 Å for O, 0.1 Å for Ti and 1.9 Å for Ba", "hse06_gap_eV": 3.28, "r2scan_rvv10_gap_without_spin_orbit_coupling_eV": 2.21, "spin_orbit_coupling_included": true, "bare_ionisation_energy_eV": 7.45, "bare_electron_affinity_eV": 4.16}, "film": {"formula": "SrO", "space_group": "Fm-3m", "lattice_lengths_A": [5.149, 5.149, 5.149], "face": "(100)", "cells_in_the_ending": 1, "outer_planes_before_relaxing": "SrO, SrO at 2.6 Å", "on_the_relaxed_bare_face": "each element's outermost atom lies at a depth of 0.0 Å for Sr and 0.1 Å for O", "note": "The lattice lengths are the unstrained crystal's, and the bare levels the strained film's.", "hse06_gap_eV": 4.77, "r2scan_rvv10_gap_without_spin_orbit_coupling_eV": 3.75, "spin_orbit_coupling_included": true, "bare_ionisation_energy_eV": 4.66, "bare_electron_affinity_eV": -0.12}, "fit": "5 cells of SrO(100) on 4 of BaTiO₃(100), with [031] along [010], in 64.2 Å² and 170 atoms; the film is strained by −0.8% and −2.3% in the plane and +1.1% along its normal", "values": {"valence_offset_eV": 0.18, "conduction_offset_eV": 1.67, "work_of_separation_J_per_m2": 1.16, "shortest_distance_across_A": 1.88, "interface_dipole_eV": -2.61, "alignment": "staggered (type II), with the lower conduction edge in BaTiO₃ and the higher valence edge in SrO"}, "standard_errors": {}, "definitions": {"valence_offset_eV": "The film's valence edge less the substrate's.", "conduction_offset_eV": "The film's conduction edge less the substrate's.", "work_of_separation_J_per_m2": "The energy to part the interface into two relaxed slabs, with the film still strained.", "shortest_distance_across_A": "The shortest distance between an atom of the substrate and one of the film.", "interface_dipole_eV": "How far joining raises the film's levels against the substrate's, from where a common vacuum level puts them."}, "search": ["the learned potential PET-MAD, with D3's dispersion, relaxed 32 placings of 2 pairs of endings, and has a work of separation of 1.21 J/m² for this one", "BaTiO₃ ends, before relaxing and in one cell of its face, in TiO₂, BaO at 2.0 Å", "SrO ends, before relaxing and in one cell of its face, in SrO, SrO at 2.6 Å"], "other_endings": ["in the same DFT with BaTiO₃ ending in BaO, TiO₂ at 2.0 Å, which ranks 0.73 J/m² behind: valence offset −0.30 eV, conduction offset +1.19 eV, dipole +0.53 eV and work of separation 0.42 J/m², with a bare ionisation energy of 3.83 eV for BaTiO₃ and Sr–O nearest across (its joined cell's furthest atom, of Sr, moved 0.23 Å)"], "bonding": "shortest distance across 1.88 Å (O–Ti, the film's atom first); contacts within 1.17 times their covalent radii and 0.7 Å of both atoms' shortest: O–Ti 3.1 per nm² at 1.88 Å, Sr–O 12.5 per nm² at 2.52–3.00 Å, Sr–Ti 3.1 per nm² at 3.13–3.19 Å", "structure": {"cell_A": [[7.952, 0.0, 0.0], [0.0, 8.076, 0.0], [0.0, 0.0, 50.4]], "symbols": "Ba O Ti O O Ba O Ti O O Ba O Ti O O Ba O Ti O O Ba O Ti O O Ba O Ti O O Ba O Ti O O Ba O Ti O O Ba O Ti O O Ba O Ti O O Ba O Ti O O Ba O Ti O O Ba O Ti O O Ba O Ti O O Ba O Ti O O Ba O Ti O O Ba O Ti O O Ba O Ti O O Ba O Ti O O Ba O Ti O O Sr O Sr O Sr O Sr O Sr O Sr O Sr O Sr O Sr O Sr O Sr O Sr O Sr O Sr O Sr O Sr O Sr O Sr O Sr O Sr O Sr O Sr O Sr O Sr O Sr O Sr O Sr O Sr O Sr O Sr O Sr O Sr O Sr O Sr O Sr O", "substrate_atoms": 100, "positions_from_the_learned_potential_A": [[0.01, 0.02, 7.19], [1.98, 1.97, 7.15], [2.0, 2.07, 9.04], [1.99, 3.97, 9.05], [7.94, 1.98, 9.06], [0.0, 0.01, 11.1], [1.99, 1.97, 11.09], [1.99, 2.09, 13.06], [1.99, 3.95, 13.06], [0.0, 1.97, 13.06], [0.0, 0.01, 15.05], [1.99, 1.97, 15.05], [1.99, 2.09, 17.04], [1.99, 3.95, 17.04], [0.0, 1.97, 17.04], [0.0, 0.01, 19.02], [1.99, 1.97, 19.02], [1.98, 2.1, 21.05], [1.99, 3.94, 21.02], [7.93, 1.97, 21.01], [0.07, 0.01, 23.02], [1.93, 1.96, 22.99], [1.76, 1.96, 25.19], [2.0, 3.81, 25.21], [7.85, 1.91, 25.02], [0.01, 4.06, 7.19], [1.98, 6.01, 7.15], [2.0, 6.11, 9.04], [1.99, 8.01, 9.05], [7.94, 6.02, 9.06], [0.0, 4.05, 11.1], [1.99, 6.01, 11.09], [1.99, 6.13, 13.06], [1.99, 7.99, 13.06], [0.0, 6.01, 13.06], [0.0, 4.05, 15.05], [1.99, 6.01, 15.05], [1.99, 6.13, 17.04], [1.99, 7.99, 17.04], [0.0, 6.01, 17.04], [0.0, 4.05, 19.02], [1.99, 6.01, 19.02], [1.92, 6.1, 21.05], [1.99, 7.96, 21.02], [0.04, 5.99, 21.03], [0.06, 4.06, 23.14], [2.04, 5.94, 23.03], [2.28, 6.08, 25.19], [2.09, 7.87, 25.01], [7.89, 6.06, 25.17], [3.99, 0.02, 7.19], [5.96, 1.97, 7.15], [5.98, 2.07, 9.04], [5.96, 3.97, 9.05], [3.97, 1.98, 9.06], [3.98, 0.01, 11.1], [5.96, 1.97, 11.09], [5.96, 2.09, 13.06], [5.96, 3.95, 13.06], [3.98, 1.97, 13.06], [3.98, 0.01, 15.05], [5.96, 1.97, 15.05], [5.96, 2.09, 17.04], [5.96, 3.95, 17.04], [3.98, 1.97, 17.04], [3.98, 0.01, 19.02], [5.96, 1.97, 19.02], [5.97, 2.13, 20.94], [5.98, 3.96, 21.01], [3.98, 1.98, 21.01], [3.91, 0.01, 22.97], [5.93, 2.02, 22.96], [5.79, 2.11, 24.75], [5.94, 3.91, 25.07], [3.98, 1.87, 24.98], [3.99, 4.06, 7.19], [5.96, 6.01, 7.15], [5.98, 6.11, 9.04], [5.96, 8.01, 9.05], [3.97, 6.02, 9.06], [3.98, 4.05, 11.1], [5.96, 6.01, 11.09], [5.96, 6.13, 13.06], [5.96, 7.99, 13.06], [3.98, 6.01, 13.06], [3.98, 4.05, 15.05], [5.96, 6.01, 15.05], [5.96, 6.13, 17.04], [5.96, 7.99, 17.04], [3.98, 6.01, 17.04], [3.98, 4.05, 19.02], [5.96, 6.01, 19.02], [5.92, 6.14, 20.94], [5.98, 7.97, 21.01], [4.04, 5.99, 21.03], [3.91, 4.03, 23.06], [6.05, 6.05, 23.0], [6.09, 6.28, 24.79], [5.93, 0.02, 24.95], [4.15, 6.0, 25.03], [6.95, 1.85, 43.25], [6.15, 7.5, 43.17], [6.15, 7.5, 40.67], [6.95, 1.85, 40.67], [6.95, 1.85, 38.07], [6.15, 7.5, 38.07], [6.15, 7.5, 35.47], [6.95, 1.85, 35.47], [6.95, 1.85, 32.87], [6.15, 7.5, 32.87], [6.07, 7.48, 30.2], [7.04, 1.8, 30.23], [7.11, 1.94, 27.65], [5.97, 7.26, 27.79], [0.59, 6.69, 43.25], [7.74, 4.27, 43.17], [7.74, 4.27, 40.67], [0.59, 6.69, 40.67], [0.59, 6.69, 38.07], [7.74, 4.27, 38.07], [7.74, 4.27, 35.47], [0.59, 6.69, 35.47], [0.59, 6.69, 32.87], [7.74, 4.27, 32.87], [7.71, 4.3, 30.31], [0.61, 6.75, 30.21], [0.28, 6.67, 27.58], [7.75, 4.26, 27.95], [3.77, 0.23, 43.25], [2.97, 5.88, 43.17], [2.97, 5.89, 40.67], [3.77, 0.23, 40.67], [3.77, 0.23, 38.07], [2.97, 5.89, 38.07], [2.97, 5.89, 35.47], [3.77, 0.23, 35.47], [3.77, 0.23, 32.87], [2.97, 5.89, 32.87], [2.98, 5.93, 30.32], [3.72, 0.2, 30.4], [3.96, 0.28, 26.97], [2.54, 6.02, 27.07], [5.36, 5.08, 43.25], [4.56, 2.65, 43.17], [4.56, 2.66, 40.67], [5.36, 5.08, 40.67], [5.36, 5.08, 38.07], [4.56, 2.66, 38.07], [4.56, 2.66, 35.47], [5.36, 5.08, 35.47], [5.36, 5.08, 32.87], [4.56, 2.66, 32.87], [4.59, 2.59, 30.24], [5.28, 5.04, 30.28], [5.39, 4.84, 27.48], [4.74, 2.55, 27.84], [2.18, 3.46, 43.25], [1.38, 1.04, 43.17], [1.38, 1.04, 40.67], [2.18, 3.46, 40.67], [2.18, 3.46, 38.07], [1.38, 1.04, 38.07], [1.38, 1.04, 35.47], [2.18, 3.46, 35.47], [2.18, 3.46, 32.87], [1.38, 1.04, 32.87], [1.43, 1.05, 30.33], [2.19, 3.49, 30.28], [2.24, 3.69, 27.74], [1.67, 1.52, 27.02]], "relaxed_positions_A": [[0.01, 0.02, 7.19], [1.98, 1.97, 7.15], [2.0, 2.07, 9.04], [1.99, 3.97, 9.05], [7.94, 1.98, 9.06], [0.0, 0.01, 11.1], [1.99, 1.97, 11.09], [1.99, 2.09, 13.06], [1.99, 3.95, 13.06], [0.0, 1.97, 13.06], [0.0, 0.01, 15.05], [1.99, 1.97, 15.05], [1.99, 2.09, 17.04], [1.99, 3.95, 17.04], [0.0, 1.97, 17.04], [0.0, 0.01, 19.02], [1.99, 1.97, 19.02], [2.01, 2.1, 21.06], [1.99, 3.95, 21.02], [7.91, 1.98, 21.01], [0.07, 0.01, 23.03], [1.93, 1.96, 22.98], [1.76, 1.96, 25.19], [2.0, 3.82, 25.2], [7.85, 1.92, 25.03], [0.01, 4.06, 7.19], [1.98, 6.01, 7.15], [2.0, 6.11, 9.04], [1.99, 8.01, 9.05], [7.94, 6.02, 9.06], [0.0, 4.05, 11.1], [1.99, 6.01, 11.09], [1.99, 6.13, 13.06], [1.99, 7.99, 13.06], [0.0, 6.01, 13.06], [0.0, 4.05, 15.05], [1.99, 6.01, 15.05], [1.99, 6.13, 17.04], [1.99, 7.99, 17.04], [0.0, 6.01, 17.04], [0.0, 4.05, 19.02], [1.99, 6.01, 19.02], [1.92, 6.1, 21.06], [1.98, 7.96, 21.02], [0.03, 6.0, 21.03], [0.06, 4.06, 23.16], [2.03, 5.95, 23.01], [2.28, 6.07, 25.21], [2.08, 7.87, 25.01], [7.88, 6.06, 25.18], [3.99, 0.02, 7.19], [5.96, 1.97, 7.15], [5.98, 2.07, 9.04], [5.96, 3.97, 9.05], [3.97, 1.98, 9.06], [3.98, 0.01, 11.1], [5.96, 1.97, 11.09], [5.96, 2.09, 13.06], [5.96, 3.95, 13.06], [3.98, 1.97, 13.06], [3.98, 0.01, 15.05], [5.96, 1.97, 15.05], [5.96, 2.09, 17.04], [5.96, 3.95, 17.04], [3.98, 1.97, 17.04], [3.98, 0.01, 19.02], [5.96, 1.97, 19.02], [6.0, 2.13, 20.95], [5.97, 3.96, 21.01], [3.96, 1.98, 21.01], [3.91, 0.01, 22.98], [5.92, 2.02, 22.96], [5.79, 2.12, 24.76], [5.93, 3.92, 25.07], [3.97, 1.87, 24.98], [3.99, 4.06, 7.19], [5.96, 6.01, 7.15], [5.98, 6.11, 9.04], [5.96, 8.01, 9.05], [3.97, 6.02, 9.06], [3.98, 4.05, 11.1], [5.96, 6.01, 11.09], [5.96, 6.13, 13.06], [5.96, 7.99, 13.06], [3.98, 6.01, 13.06], [3.98, 4.05, 15.05], [5.96, 6.01, 15.05], [5.96, 6.13, 17.04], [5.96, 7.99, 17.04], [3.98, 6.01, 17.04], [3.98, 4.05, 19.02], [5.96, 6.01, 19.02], [5.92, 6.14, 20.96], [5.98, 7.98, 21.01], [4.04, 6.0, 21.03], [3.91, 4.04, 23.06], [6.05, 6.05, 23.01], [6.08, 6.29, 24.8], [5.92, 0.02, 24.96], [4.14, 6.0, 25.03], [6.95, 1.83, 43.25], [6.15, 7.48, 43.17], [6.15, 7.49, 40.67], [6.95, 1.84, 40.67], [6.95, 1.84, 38.07], [6.15, 7.49, 38.07], [6.15, 7.49, 35.47], [6.95, 1.84, 35.47], [6.95, 1.84, 32.87], [6.15, 7.49, 32.87], [6.07, 7.47, 30.2], [7.04, 1.79, 30.22], [7.12, 1.93, 27.65], [5.97, 7.24, 27.78], [0.59, 6.68, 43.25], [7.74, 4.25, 43.17], [7.74, 4.26, 40.67], [0.58, 6.68, 40.67], [0.59, 6.68, 38.07], [7.74, 4.26, 38.07], [7.74, 4.26, 35.47], [0.59, 6.68, 35.47], [0.59, 6.68, 32.87], [7.74, 4.26, 32.87], [7.71, 4.28, 30.32], [0.6, 6.74, 30.2], [0.28, 6.66, 27.6], [7.75, 4.26, 27.96], [3.77, 0.22, 43.25], [2.97, 5.87, 43.17], [2.97, 5.88, 40.67], [3.77, 0.22, 40.67], [3.77, 0.22, 38.07], [2.97, 5.87, 38.07], [2.97, 5.87, 35.47], [3.77, 0.22, 35.47], [3.77, 0.22, 32.87], [2.97, 5.87, 32.87], [2.97, 5.92, 30.32], [3.72, 0.19, 30.39], [3.96, 0.27, 26.98], [2.54, 6.02, 27.07], [5.36, 5.06, 43.25], [4.56, 2.64, 43.17], [4.56, 2.64, 40.67], [5.36, 5.07, 40.67], [5.36, 5.07, 38.07], [4.56, 2.64, 38.07], [4.56, 2.64, 35.47], [5.36, 5.07, 35.47], [5.36, 5.07, 32.87], [4.56, 2.64, 32.87], [4.59, 2.58, 30.24], [5.28, 5.03, 30.26], [5.4, 4.82, 27.49], [4.77, 2.53, 27.83], [2.18, 3.45, 43.25], [1.38, 1.02, 43.17], [1.38, 1.03, 40.67], [2.18, 3.45, 40.67], [2.18, 3.45, 38.07], [1.38, 1.03, 38.07], [1.38, 1.03, 35.47], [2.18, 3.45, 35.47], [2.18, 3.45, 32.87], [1.38, 1.03, 32.87], [1.43, 1.04, 30.34], [2.19, 3.48, 30.27], [2.24, 3.69, 27.75], [1.68, 1.53, 27.02]], "largest_force_eV_per_A": 0.053}, "run_times": ["structure search with the learned potential PET-MAD and D3 (170 atoms): 244 s on 16 vCPUs (AMD EPYC).", "r²SCAN+rVV10 potentials and edges of a bulk crystal in our DFT code, 2 runs (2 to 5 atoms): 6 to 7 s each on 16 vCPUs (Intel Xeon).", "HSE06 band edges of a bulk crystal in our DFT code, 2 runs (2 to 5 atoms): 6 to 14 s each on 16 vCPUs (Intel Xeon).", "r²SCAN+rVV10 relaxation of a slab in our DFT code, 5 runs (70 to 170 atoms): 33 to 221 s each on 16 vCPUs (AMD EPYC, Intel Xeon).", "r²SCAN+rVV10 single point of a slab in our DFT code, 5 runs (70 to 170 atoms): 40 to 578 s each on 16 vCPUs (AMD EPYC, Intel Xeon)."]}